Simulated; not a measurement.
{"material": "Fm-3m Ag(100) on P4₂/mnm FeF₂(001)", "family": "metals on semiconductors and insulators", "design": {"substrate": "FeF2", "film": "Ag", "fit": 1}, "method": "One abrupt interface between two stoichiometric slabs in vacuum, at 0 K, with the film strained to the substrate. Indices are on the axes of each space group's standard setting. Each crystal was relaxed beforehand in r²SCAN+rVV10 in VASP. The learned potential PET-MAD ranked its faces and endings, and with D3 chose the arrangement, and but for magnetic metals and some other magnets set the film's thinning and inner displacements and each slab's far face, which DFT holds as they are. r²SCAN+rVV10 in our DFT code (PAW, 480 eV, dipole correction) relaxed up to 6 Å on each side of the interface, and the same atoms of each slab alone, for up to three pairs of endings. The values are those of the pair with the highest work of separation less the cost of its two cuts, which is the potential's less what the bare slabs gain in DFT. Band edges are those of the unstrained bulk crystals in HSE06, plus any spin–orbit shift from r²SCAN in VASP, lined up by the atoms' potentials in each slab's middle, and followed to the interface along any field there.", "check_against_measurements": {"summary": "The barriers were compared with published measurements on 249 pairs, whatever face was measured and with a pair's two barriers related by its measured gap, and were 0.45 eV off for electrons and 0.53 for holes (root mean square), with the largest misses on wide gaps. Their differences between two substrates under one metal beat predicting none, though for electrons only narrowly without the gaps of over 5 eV, but those between two metals on one substrate didn't: they were 0.44 eV off against 0.38, though 70% of those measured at 0.2 eV or more had the right sign. The works were compared with those of 62 pairs, mostly from liquid drops on ceramics or glass and then raised by 28% (the median by which the solid metals' calculated surface energies exceed their liquids' measured surface tensions), and were 0.76 J/m² too high on average, most of all on nitrides, SiC and diamond, and their differences were worse than predicting none (1.04 against 0.54 J/m²). The dipole is unchecked. Where two metals' barriers were calculated to differ by 0.65 eV or more, the measured difference was typically a third of that, so a ranking of metals is the calculation's, and may not hold in real contacts. The 25 electron barriers that were calculated at 0.6 eV or less, with 1.5 eV or more for holes, were 0.5 eV too low on average. About a fifth of the library was added after this comparison: most of its magnets, ordered alloys and semimetals, every crystal of over 24 atoms, and those with Pr, Nd or a noble gas. Eleven electron barriers with those metals, seven of them Cr's, were then 0.77 eV off, or 0.43 without Cr on BN, which was 2.2 eV too low. Three more were stopped unfinished.", "properties": {"electron barrier": {"bar": "missed, with an error in a change of substrate of 0.63 eV, against a bar of 0.40 and 1.31 for predicting no change", "least_change_taken_as_resolved": "0.65 eV"}, "hole barrier": {"bar": "missed, with an error in a change of substrate of 0.80 eV, against a bar of 0.40 and 1.71 for predicting no change", "least_change_taken_as_resolved": "0.8 eV"}}, "failed": {"a barrier's change between two metals on one substrate": "an error of 0.44 eV, against a bar of 0.40 and 0.38 for predicting no change", "work of separation": "an error in a change of 1.04 J/m², against a bar of 0.45 and 0.54 for predicting no change"}}, "known_limit": "Against measurements of liquid metals on crystals with a gap, this method's works of separation did worse than predicting no change. They are those of ideal, clean faces, and can be many times the measured ones, above all on diamond, SiC and nitrides.", "warnings": ["HSE06 can miss a magnet's gap by over 1 eV. It makes those of iron(III)'s and chromium(III)'s oxides too wide, and those of manganese(II)'s compounds too narrow.", "Nothing tests how far the two crystals would react in time, or whether this interface could be grown. Other faces, endings or oxygen contents can give very different values."], "caution": "Some of these results are doubtful; see the notes after them.", "substrate": {"formula": "FeF2", "space_group": "P4_2/mnm", "lattice_lengths_A": [4.618, 4.618, 3.331], "face": "(001)", "cells_in_the_ending": 1, "outer_planes_before_relaxing": "FeF₂, FeF₂ at 1.7 Å", "on_the_relaxed_bare_face": "each element's outermost atom lies at a depth of 0.0 Å for F and 0.2 Å for Fe", "space_group_note": "The group is that without the spins. The cell was relaxed in a magnetic order of lower symmetry.", "hse06_gap_eV": 3.71, "r2scan_rvv10_gap_without_spin_orbit_coupling_eV": 1.29, "spin_orbit_coupling_included": false, "bare_ionisation_energy_eV": 5.39, "bare_electron_affinity_eV": 1.68}, "film": {"formula": "Ag", "space_group": "Fm-3m", "lattice_lengths_A": [4.083, 4.083, 4.083], "face": "(100)", "cells_in_the_ending": 1, "outer_planes_before_relaxing": "Ag, Ag at 2.0 Å", "note": "The lattice lengths are the unstrained crystal's, and the bare levels the strained film's.", "bare_work_function_eV": 4.31}, "fit": "5 cells of Ag(100) on 2 of FeF₂(001), with [031] along [110], in 42.7 Å² and 114 atoms; the film is strained by +1.2% and +1.2% in the plane and −1.7% along its normal", "values": {"electron_barrier_eV": 1.98, "hole_barrier_eV": 1.73, "work_of_separation_J_per_m2": 0.87, "shortest_distance_across_A": 2.62, "interface_dipole_eV": 0.65}, "standard_errors": {}, "definitions": {"electron_barrier_eV": "The substrate's conduction edge less the Fermi level.", "hole_barrier_eV": "The Fermi level less the substrate's valence edge.", "work_of_separation_J_per_m2": "The energy to part the interface into two relaxed slabs, with the film still strained.", "shortest_distance_across_A": "The shortest distance between an atom of the substrate and one of the film.", "interface_dipole_eV": "How far joining raises the film's levels against the substrate's, from where a common vacuum level puts them."}, "search": ["the learned potential PET-MAD, with D3's dispersion, relaxed 32 placings, and has a work of separation of 0.92 J/m² for this one", "FeF₂ ends, before relaxing and in one cell of its face, in FeF₂, FeF₂ at 1.7 Å", "the potential has no spin, and was given Zn in place of Fe"], "other_endings": [], "bonding": "shortest distance across 2.62 Å (Ag–Fe, the film's atom first); contacts within 1.17 times their covalent radii and 0.7 Å of both atoms' shortest: Ag–Fe 11.7 per nm² at 2.62–3.15 Å", "magnetism": ["bulk FeF₂ is antiferromagnetic, with 3.7 µB on Fe, which came lowest from 7 collinear starts in VASP's r²SCAN before it was relaxed; longer and non-collinear orders weren't tried, and the real crystal's may differ", "in our DFT code's spheres, which differ from VASP's, its magnetic atoms nearest the interface have 3.2 µB on Fe, against 3.2 µB on Fe at the bare face; inside the slab they have 3.4 µB on Fe", "FeF₂'s cells are counted as magnetic ones, and its slab's moments needn't cancel", "with spins started as in the bulk, the joined cell has −0.6 µB, and its parts 0.0"], "moments_of_the_structures_atoms_bohr_magnetons": [-3.17, -0.04, -0.04, 3.35, -0.03, -0.03, -3.39, 0.01, 0.01, 3.38, -0.01, -0.01, -3.38, 0.0, 0.0, 3.38, -0.0, -0.0, -3.38, 0.0, 0.0, 3.38, -0.0, -0.0, -3.38, 0.0, 0.0, 3.38, -0.0, -0.0, -3.39, 0.01, 0.01, 3.41, -0.01, -0.01, -3.46, 0.0, 0.01, 3.19, 0.02, 0.02, -3.17, -0.04, -0.04, 3.35, -0.03, -0.03, -3.39, 0.01, 0.01, 3.38, -0.01, -0.01, -3.38, 0.0, 0.0, 3.38, -0.0, -0.0, -3.38, 0.0, 0.0, 3.38, -0.0, -0.0, -3.38, 0.0, 0.0, 3.38, -0.0, -0.0, -3.39, 0.01, 0.01, 3.41, -0.01, -0.01, -3.46, 0.01, 0.0, 3.2, 0.02, 0.02, -0.0, -0.0, -0.0, -0.0, -0.0, 0.0, 0.0, -0.0, -0.0, -0.0, -0.0, 0.0, -0.0, -0.0, -0.0, 0.0, -0.0, 0.02, -0.0, -0.0, -0.0, 0.0, -0.0, 0.02, 0.0, -0.0, -0.0, -0.0, -0.0, 0.0], "structure": {"cell_A": [[4.618, 4.618, 0.0], [-4.618, 4.618, 0.0], [0.0, 0.0, 48.0]], "symbols": "Fe F F Fe F F Fe F F Fe F F Fe F F Fe F F Fe F F Fe F F Fe F F Fe F F Fe F F Fe F F Fe F F Fe F F Fe F F Fe F F Fe F F Fe F F Fe F F Fe F F Fe F F Fe F F Fe F F Fe F F Fe F F Fe F F Fe F F Fe F F Ag Ag Ag Ag Ag Ag Ag Ag Ag Ag Ag Ag Ag Ag Ag Ag Ag Ag Ag Ag Ag Ag Ag Ag Ag Ag Ag Ag Ag Ag", "substrate_atoms": 84, "positions_from_the_learned_potential_A": [[-2.31, 6.93, 7.54], [-1.01, 5.62, 7.33], [1.01, 3.61, 7.33], [-0.0, 0.0, 8.82], [-1.37, 7.86, 9.02], [1.37, 1.37, 9.02], [2.31, 2.31, 10.58], [-0.91, 5.53, 10.51], [0.91, 3.72, 10.51], [0.0, 0.0, 12.11], [3.23, 3.23, 12.11], [1.39, 1.39, 12.11], [2.31, 2.31, 13.77], [-0.92, 5.54, 13.77], [0.92, 3.7, 13.77], [0.0, 0.0, 15.44], [3.23, 3.23, 15.44], [1.39, 1.39, 15.44], [2.31, 2.31, 17.1], [-0.92, 5.54, 17.1], [0.92, 3.7, 17.1], [0.0, 0.0, 18.77], [3.23, 3.23, 18.77], [1.39, 1.39, 18.77], [2.31, 2.31, 20.43], [-0.92, 5.54, 20.43], [0.92, 3.7, 20.43], [0.0, 0.0, 22.1], [3.23, 3.23, 22.1], [1.39, 1.39, 22.1], [2.31, 2.31, 23.76], [-0.92, 5.54, 23.76], [0.92, 3.7, 23.76], [-0.0, 9.23, 25.29], [-1.38, 7.8, 25.38], [-3.22, 6.01, 25.38], [-2.3, 6.89, 26.96], [-0.9, 5.52, 26.96], [0.97, 3.73, 26.89], [4.53, 4.66, 28.4], [-1.39, 7.84, 28.56], [1.3, 1.42, 28.52], [-2.31, 2.31, 7.54], [3.61, 5.62, 7.33], [-3.61, 3.61, 7.33], [-0.0, 4.62, 8.82], [-1.37, 3.24, 9.02], [1.37, 5.99, 9.02], [2.31, 6.93, 10.58], [-0.91, 0.91, 10.51], [-3.71, 3.72, 10.51], [0.0, 4.62, 12.11], [-1.39, 3.23, 12.11], [1.39, 6.01, 12.11], [-2.31, 2.31, 13.77], [-0.92, 0.92, 13.77], [-3.7, 3.7, 13.77], [0.0, 4.62, 15.44], [-1.39, 3.23, 15.44], [1.39, 6.01, 15.44], [-2.31, 2.31, 17.1], [-0.92, 0.92, 17.1], [-3.7, 3.7, 17.1], [0.0, 4.62, 18.77], [-1.39, 3.23, 18.77], [1.39, 6.01, 18.77], [-2.31, 2.31, 20.43], [-0.92, 0.92, 20.43], [-3.7, 3.7, 20.43], [0.0, 4.62, 22.1], [-1.39, 3.23, 22.1], [1.39, 6.01, 22.1], [-2.31, 2.31, 23.76], [-0.92, 0.92, 23.76], [-3.7, 3.7, 23.76], [0.0, 4.63, 25.29], [-1.4, 3.23, 25.38], [1.38, 6.05, 25.38], [-2.32, 2.35, 26.96], [3.64, 5.52, 26.88], [-3.72, 3.73, 26.95], [0.08, 4.59, 28.42], [-1.3, 3.2, 28.5], [1.4, 6.01, 28.56], [-1.88, 5.94, 40.67], [1.81, 3.17, 38.7], [-1.88, 5.94, 36.68], [1.81, 3.18, 34.68], [-1.87, 5.98, 32.7], [1.74, 3.18, 30.62], [0.89, 5.02, 40.67], [-0.03, 6.86, 38.7], [0.89, 5.02, 36.68], [-0.03, 6.86, 34.69], [0.91, 5.02, 32.63], [-0.03, 6.87, 30.66], [-2.81, 3.17, 40.67], [-3.73, 5.01, 38.7], [-2.8, 3.17, 36.68], [-3.73, 5.01, 34.68], [-2.81, 3.13, 32.7], [-3.7, 4.99, 30.81], [-0.03, 2.25, 40.67], [-0.96, 4.09, 38.7], [-0.03, 2.25, 36.68], [-0.95, 4.1, 34.68], [-0.03, 2.25, 32.69], [-0.98, 4.13, 30.79], [3.66, 4.09, 40.67], [2.74, 5.94, 38.7], [3.66, 4.09, 36.68], [2.74, 5.93, 34.68], [3.64, 4.09, 32.64], [2.82, 5.93, 30.63]], "relaxed_positions_A": [[-2.31, 6.93, 7.54], [-1.01, 5.62, 7.33], [1.01, 3.61, 7.33], [-0.0, 0.0, 8.82], [-1.37, 7.86, 9.02], [1.37, 1.37, 9.02], [2.31, 2.31, 10.58], [-0.91, 5.53, 10.51], [0.91, 3.72, 10.51], [0.0, 0.0, 12.11], [3.23, 3.23, 12.11], [1.39, 1.39, 12.11], [2.31, 2.31, 13.77], [-0.92, 5.54, 13.77], [0.92, 3.7, 13.77], [0.0, 0.0, 15.44], [3.23, 3.23, 15.44], [1.39, 1.39, 15.44], [2.31, 2.31, 17.1], [-0.92, 5.54, 17.1], [0.92, 3.7, 17.1], [0.0, 0.0, 18.77], [3.23, 3.23, 18.77], [1.39, 1.39, 18.77], [2.31, 2.31, 20.43], [-0.92, 5.54, 20.43], [0.92, 3.7, 20.43], [0.0, 0.0, 22.1], [3.23, 3.23, 22.1], [1.39, 1.39, 22.1], [2.31, 2.31, 23.76], [-0.92, 5.54, 23.76], [0.92, 3.7, 23.76], [-0.01, 9.23, 25.39], [-1.37, 7.82, 25.4], [-3.24, 6.0, 25.4], [-2.3, 6.89, 27.06], [-0.9, 5.53, 27.01], [0.99, 3.72, 26.97], [4.53, 4.64, 28.66], [-1.35, 7.84, 28.6], [1.25, 1.37, 28.52], [-2.31, 2.31, 7.54], [3.61, 5.62, 7.33], [-3.61, 3.61, 7.33], [-0.0, 4.62, 8.82], [-1.37, 3.24, 9.02], [1.37, 5.99, 9.02], [2.31, 6.93, 10.58], [-0.91, 0.91, 10.51], [-3.71, 3.72, 10.51], [0.0, 4.62, 12.11], [-1.39, 3.23, 12.11], [1.39, 6.01, 12.11], [-2.31, 2.31, 13.77], [-0.92, 0.92, 13.77], [-3.7, 3.7, 13.77], [0.0, 4.62, 15.44], [-1.39, 3.23, 15.44], [1.39, 6.01, 15.44], [-2.31, 2.31, 17.1], [-0.92, 0.92, 17.1], [-3.7, 3.7, 17.1], [0.0, 4.62, 18.77], [-1.39, 3.23, 18.77], [1.39, 6.01, 18.77], [-2.31, 2.31, 20.43], [-0.92, 0.92, 20.43], [-3.7, 3.7, 20.43], [0.0, 4.62, 22.1], [-1.39, 3.23, 22.1], [1.39, 6.01, 22.1], [-2.31, 2.31, 23.76], [-0.92, 0.92, 23.76], [-3.7, 3.7, 23.76], [0.01, 4.62, 25.4], [-1.38, 3.24, 25.4], [1.37, 6.04, 25.39], [-2.32, 2.34, 27.06], [3.62, 5.51, 26.96], [-3.72, 3.71, 27.0], [0.08, 4.6, 28.67], [-1.26, 3.25, 28.51], [1.36, 6.01, 28.6], [-1.88, 5.94, 40.84], [1.81, 3.17, 38.87], [-1.88, 5.94, 36.85], [1.81, 3.18, 34.85], [-1.87, 6.0, 32.88], [1.73, 3.19, 30.79], [0.89, 5.02, 40.84], [-0.03, 6.86, 38.87], [0.89, 5.02, 36.85], [-0.03, 6.87, 34.86], [0.93, 5.03, 32.82], [-0.03, 6.87, 30.85], [-2.81, 3.17, 40.84], [-3.73, 5.02, 38.87], [-2.8, 3.17, 36.85], [-3.72, 5.01, 34.84], [-2.81, 3.11, 32.88], [-3.69, 4.99, 31.05], [-0.03, 2.25, 40.84], [-0.96, 4.09, 38.87], [-0.03, 2.25, 36.85], [-0.96, 4.1, 34.84], [-0.03, 2.25, 32.87], [-0.99, 4.13, 31.03], [3.66, 4.09, 40.84], [2.74, 5.94, 38.87], [3.66, 4.09, 36.85], [2.75, 5.93, 34.85], [3.62, 4.08, 32.82], [2.83, 5.92, 30.8]], "largest_force_eV_per_A": 0.041}, "notes_on_the_results": {"warnings": ["The slab of FeF₂ carries a field, by which its levels are put 0.24 eV higher at the interface than in its middle. The values are less sure for that.", "FeF₂'s d shells can be filled in several ways of nearly equal energy, and no lower one was sought, in the bulk or in a slab. Its gap and the work are less sure for that."]}, "run_times": ["structure search with the learned potential PET-MAD and D3 (114 atoms): 158 s on 16 vCPUs (Intel Xeon).", "r²SCAN+rVV10 potentials and edges of a bulk crystal in our DFT code (6 atoms): 6 s on 16 vCPUs (AMD EPYC).", "HSE06 band edges of a bulk crystal in our DFT code (6 atoms): 11 s on 16 vCPUs (AMD EPYC).", "r²SCAN+rVV10 relaxation of a slab in our DFT code, 3 runs (30 to 114 atoms): 42 to 3,853 s each on 16 vCPUs (Intel Xeon).", "r²SCAN+rVV10 single point of a slab in our DFT code, 2 runs (84 to 114 atoms): 281 to 797 s each on 60 vCPUs (Intel Xeon).", "r²SCAN+rVV10 single point of a slab in our DFT code (30 atoms): 27 s on 16 vCPUs (AMD EPYC)."]}